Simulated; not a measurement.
{"material": "Fd-3m TiW(110) [bcc (110)] on Fd-3m La₂Hf₂O₇(110)", "family": "metals on semiconductors and insulators", "design": {"substrate": "La2Hf2O7", "film": "TiW", "fit": 1}, "method": "One abrupt interface between two stoichiometric slabs in vacuum, at 0 K, with the film strained to the substrate. Indices are on the axes of each space group's standard setting. Each crystal was relaxed beforehand in r²SCAN+rVV10 in VASP. The learned potential PET-MAD ranked its faces and endings, and with D3 chose the arrangement, and but for magnetic metals and some other magnets set the film's thinning and inner displacements and each slab's far face, which DFT holds as they are. r²SCAN+rVV10 in our DFT code (PAW, 480 eV, dipole correction) relaxed up to 6 Å on each side of the interface, and the same atoms of each slab alone, for up to three pairs of endings. The values are those of the pair with the highest work of separation less the cost of its two cuts, which is the potential's less what the bare slabs gain in DFT. Band edges are those of the unstrained bulk crystals in HSE06, plus any spin–orbit shift from r²SCAN in VASP, lined up by the atoms' potentials in each slab's middle, and followed to the interface along any field there.", "check_against_measurements": {"summary": "The barriers were compared with published measurements on 249 pairs, whatever face was measured and with a pair's two barriers related by its measured gap, and were 0.45 eV off for electrons and 0.53 for holes (root mean square), with the largest misses on wide gaps. Their differences between two substrates under one metal beat predicting none, though for electrons only narrowly without the gaps of over 5 eV, but those between two metals on one substrate didn't: they were 0.44 eV off against 0.38, though 70% of those measured at 0.2 eV or more had the right sign. The works were compared with those of 62 pairs, mostly from liquid drops on ceramics or glass and then raised by 28% (the median by which the solid metals' calculated surface energies exceed their liquids' measured surface tensions), and were 0.76 J/m² too high on average, most of all on nitrides, SiC and diamond, and their differences were worse than predicting none (1.04 against 0.54 J/m²). The dipole is unchecked. Where two metals' barriers were calculated to differ by 0.65 eV or more, the measured difference was typically a third of that, so a ranking of metals is the calculation's, and may not hold in real contacts. The 25 electron barriers that were calculated at 0.6 eV or less, with 1.5 eV or more for holes, were 0.5 eV too low on average. About a fifth of the library was added after this comparison: most of its magnets, ordered alloys and semimetals, every crystal of over 24 atoms, and those with Pr, Nd or a noble gas. Eleven electron barriers with those metals, seven of them Cr's, were then 0.77 eV off, or 0.43 without Cr on BN, which was 2.2 eV too low. Three more were stopped unfinished.", "properties": {"electron barrier": {"bar": "missed, with an error in a change of substrate of 0.63 eV, against a bar of 0.40 and 1.31 for predicting no change", "least_change_taken_as_resolved": "0.65 eV"}, "hole barrier": {"bar": "missed, with an error in a change of substrate of 0.80 eV, against a bar of 0.40 and 1.71 for predicting no change", "least_change_taken_as_resolved": "0.8 eV"}}, "failed": {"a barrier's change between two metals on one substrate": "an error of 0.44 eV, against a bar of 0.40 and 0.38 for predicting no change", "work of separation": "an error in a change of 1.04 J/m², against a bar of 0.45 and 0.54 for predicting no change"}}, "known_limit": "Against measurements of liquid metals on crystals with a gap, this method's works of separation did worse than predicting no change. They are those of ideal, clean faces, and can be many times the measured ones, above all on diamond, SiC and nitrides. Our DFT code often warns that a k-mesh, which is shifted off Γ, lacks the crystal's symmetry. For 107 bulk crystals with that warning, the HSE06 gaps were within 0.1 eV of VASP's. Its effect on the slabs is untested.", "warnings": ["TiW is a small ordered cell, which stands for a crystal whose mixed atoms are usually disordered.", "Nothing tests how far the two crystals would react in time, or whether this interface could be grown. Other faces, endings or oxygen contents can give very different values."], "caution": "Some of these results are doubtful; see the notes after them.", "substrate": {"formula": "La2Hf2O7", "space_group": "Fd-3m", "lattice_lengths_A": [10.736, 10.736, 10.736], "face": "(110)", "cells_in_the_ending": 1, "outer_planes_before_relaxing": "O₂, LaHf at 0.3 Å, O₂ at 0.7 Å, La₂Hf₂O₆ at 2.2 Å (the cut goes through a plane of O₄, and leaves it partly filled, with O₂)", "on_the_relaxed_bare_face": "each element's outermost atom lies at a depth of 0.0 Å for O, 0.2 Å for La and 0.3 Å for Hf", "hse06_gap_eV": 5.9, "r2scan_rvv10_gap_without_spin_orbit_coupling_eV": 4.76, "spin_orbit_coupling_included": true, "bare_ionisation_energy_eV": 6.66, "bare_electron_affinity_eV": 0.76}, "film": {"formula": "TiW", "space_group": "Fd-3m", "lattice_lengths_A": [6.341, 6.341, 6.341], "face": "(110)", "cells_in_the_ending": 1, "outer_planes_before_relaxing": "Ti₂W₂, Ti₂W₂ at 2.2 Å", "on_the_relaxed_bare_face": "each element's outermost atom lies at a depth of 0.0 Å for Ti and 0.2 Å for W", "note": "The lattice lengths are the unstrained crystal's, and the bare levels the strained film's.", "bare_work_function_eV": 4.68}, "fit": "3 cells of TiW(110) on 1 of La₂Hf₂O₇(110), with [1-1-2] along [1-10], in 81.5 Å² and 182 atoms; the film is strained by −2.2% and −2.2% in the plane and +2.5% along its normal", "values": {"electron_barrier_eV": 2.09, "hole_barrier_eV": 3.81, "work_of_separation_J_per_m2": 1.43, "shortest_distance_across_A": 1.92, "interface_dipole_eV": 1.83}, "standard_errors": {}, "definitions": {"electron_barrier_eV": "The substrate's conduction edge less the Fermi level.", "hole_barrier_eV": "The Fermi level less the substrate's valence edge.", "work_of_separation_J_per_m2": "The energy to part the interface into two relaxed slabs, with the film still strained.", "shortest_distance_across_A": "The shortest distance between an atom of the substrate and one of the film.", "interface_dipole_eV": "How far joining raises the film's levels against the substrate's, from where a common vacuum level puts them."}, "search": ["the learned potential PET-MAD, with D3's dispersion, relaxed 32 placings, and has a work of separation of 1.41 J/m² for this one", "La₂Hf₂O₇ ends, before relaxing and in one cell of its face, in O₂, LaHf at 0.3 Å, O₂ at 0.7 Å, La₂Hf₂O₆ at 2.2 Å (the cut goes through a plane of O₄, and leaves it partly filled, with O₂)", "TiW ends, before relaxing and in one cell of its face, in Ti₂W₂, Ti₂W₂ at 2.2 Å", "TiW's indices are on its ordered cell's axes, and its (110) is the (110) face of its parent bcc"], "other_endings": [], "bonding": "shortest distance across 1.92 Å (Ti–O, the film's atom first); contacts within 1.17 times their covalent radii and 0.7 Å of both atoms' shortest: Ti–O 4.9 per nm² at 1.92–2.04 Å, W–O 2.5 per nm² at 2.22–2.25 Å, W–La 2.5 per nm² at 2.80–3.72 Å, W–Hf 1.2 per nm² at 2.83 Å, Ti–La 1.2 per nm² at 4.21 Å", "structure": {"cell_A": [[7.592, 0.0, 0.0], [0.0, 10.736, 0.0], [0.0, 0.0, 46.08]], "symbols": "O O La Hf O O La La Hf Hf O O O O O O O O O O La La Hf Hf O O O O La La Hf Hf O O O O O O O O O O La La Hf Hf O O O O La La Hf Hf O O O O O O O O O O La La Hf Hf O O O O La La Hf Hf O O O O O O O O O O La La Hf Hf O O O O La La Hf Hf O O O O O O O O La Hf O O Ti Ti W W Ti Ti W W Ti Ti W W Ti Ti W W Ti Ti W W Ti Ti W W Ti Ti W W Ti Ti W W Ti Ti W W Ti Ti W W Ti Ti W W Ti Ti W W Ti Ti W W Ti Ti W W Ti Ti W W Ti Ti W W Ti Ti W W Ti Ti W W", "substrate_atoms": 110, "positions_from_the_learned_potential_A": [[5.9, 8.11, 6.7], [1.69, 8.11, 6.7], [3.79, 9.57, 6.91], [7.59, 9.23, 7.04], [1.48, 0.01, 7.26], [6.12, 0.01, 7.26], [1.92, 6.7, 8.67], [5.67, 6.7, 8.67], [1.8, 1.2, 8.86], [5.79, 1.2, 8.86], [3.79, 8.3, 8.72], [0.0, 5.51, 8.81], [0.0, 2.12, 8.79], [3.8, 0.72, 8.53], [0.0, 8.55, 8.85], [3.8, 5.18, 8.78], [1.58, 10.7, 10.36], [2.26, 2.7, 10.22], [5.34, 2.7, 10.22], [6.01, 10.7, 10.36], [7.59, 4.04, 10.52], [3.8, 9.26, 10.76], [7.59, 9.32, 10.75], [3.79, 4.1, 10.55], [6.01, 8.07, 11.03], [5.35, 5.36, 11.05], [2.24, 5.36, 11.05], [1.58, 8.07, 11.04], [5.69, 1.34, 12.57], [1.9, 1.34, 12.57], [5.69, 6.71, 12.57], [1.9, 6.71, 12.57], [7.59, 2.68, 12.57], [3.8, 10.74, 12.57], [3.8, 7.57, 12.57], [0.0, 5.85, 12.57], [3.8, 3.16, 12.57], [0.0, 10.26, 12.57], [5.35, 5.37, 14.13], [6.03, 8.05, 14.13], [1.56, 8.05, 14.13], [2.24, 5.37, 14.13], [3.8, 9.39, 14.47], [0.0, 4.03, 14.47], [3.8, 4.03, 14.47], [0.0, 9.39, 14.47], [2.24, 2.68, 14.81], [1.56, 10.74, 14.81], [6.03, 10.74, 14.81], [5.35, 2.68, 14.81], [1.9, 6.71, 16.36], [5.69, 6.71, 16.36], [1.9, 1.34, 16.36], [5.69, 1.34, 16.36], [3.8, 8.05, 16.36], [0.0, 5.37, 16.36], [0.0, 2.2, 16.36], [3.8, 0.48, 16.36], [0.0, 8.53, 16.36], [3.8, 4.89, 16.36], [1.56, 0.0, 17.92], [2.24, 2.68, 17.92], [5.35, 2.68, 17.92], [6.03, 0.0, 17.92], [0.0, 4.03, 18.26], [3.8, 9.39, 18.26], [0.0, 9.39, 18.26], [3.8, 4.03, 18.26], [6.03, 8.05, 18.6], [5.35, 5.37, 18.6], [2.24, 5.37, 18.6], [1.56, 8.05, 18.6], [5.65, 1.41, 20.08], [1.9, 1.37, 20.12], [5.72, 6.68, 20.15], [1.89, 6.68, 20.14], [7.58, 2.69, 20.17], [3.81, 10.71, 20.22], [3.81, 7.52, 20.14], [0.0, 5.82, 20.16], [3.79, 3.19, 20.18], [7.56, 10.32, 20.22], [5.32, 5.38, 21.72], [6.07, 8.12, 21.62], [1.59, 8.18, 21.51], [2.24, 5.43, 21.76], [3.82, 9.09, 21.96], [7.55, 4.14, 22.1], [3.77, 4.12, 22.13], [0.03, 9.32, 22.03], [2.15, 2.77, 22.35], [1.61, 0.02, 22.5], [6.04, 10.62, 22.76], [5.33, 2.68, 22.38], [1.92, 6.43, 24.35], [5.54, 6.39, 24.45], [1.79, 1.45, 23.8], [5.74, 1.44, 23.89], [3.71, 7.98, 23.99], [7.52, 5.48, 23.92], [7.55, 2.31, 23.96], [3.74, 1.16, 24.32], [0.34, 8.47, 23.94], [3.77, 4.87, 24.04], [1.31, 0.34, 25.52], [6.01, 0.26, 25.68], [3.67, 9.78, 25.55], [7.45, 9.55, 25.52], [5.78, 8.35, 25.85], [1.9, 7.75, 26.53], [2.24, 8.16, 39.38], [2.21, 0.13, 39.38], [7.28, 1.91, 39.18], [7.29, 9.96, 39.18], [0.97, 1.01, 37.03], [6.02, 0.12, 37.03], [0.97, 9.06, 37.07], [3.48, 9.96, 37.08], [2.23, 8.17, 34.77], [2.23, 0.11, 34.77], [7.29, 1.91, 34.77], [7.29, 9.96, 34.77], [0.95, 1.03, 32.47], [6.04, 0.11, 32.48], [0.96, 9.06, 32.49], [3.5, 9.96, 32.52], [2.22, 8.14, 30.24], [2.2, 0.14, 30.24], [7.31, 1.9, 30.16], [7.28, 9.97, 30.19], [1.16, 0.84, 27.49], [6.04, 0.27, 27.72], [0.99, 9.01, 28.04], [3.57, 10.05, 28.31], [4.77, 1.0, 39.38], [4.74, 3.71, 39.38], [2.22, 5.48, 39.18], [2.22, 2.8, 39.18], [3.5, 4.59, 37.03], [0.96, 3.7, 37.03], [3.5, 1.9, 37.07], [6.01, 2.81, 37.08], [4.76, 1.01, 34.77], [4.76, 3.69, 34.77], [2.23, 5.48, 34.77], [2.23, 2.8, 34.77], [3.48, 4.6, 32.46], [0.97, 3.69, 32.46], [3.49, 1.92, 32.49], [6.03, 2.8, 32.48], [4.8, 1.04, 30.25], [4.74, 3.72, 30.19], [2.21, 5.46, 30.13], [2.22, 2.82, 30.15], [3.52, 4.59, 27.73], [0.94, 3.68, 27.79], [3.53, 1.97, 28.06], [6.02, 2.87, 28.07], [7.3, 4.58, 39.38], [7.27, 7.28, 39.38], [4.75, 9.06, 39.18], [4.76, 6.38, 39.18], [6.03, 8.16, 37.03], [3.49, 7.28, 37.03], [6.03, 5.48, 37.07], [0.95, 6.39, 37.08], [7.29, 4.59, 34.77], [7.29, 7.27, 34.77], [4.76, 9.06, 34.77], [4.76, 6.38, 34.77], [6.02, 8.16, 32.48], [3.5, 7.26, 32.48], [6.02, 5.48, 32.49], [0.96, 6.37, 32.47], [7.3, 4.57, 30.2], [7.27, 7.27, 30.18], [4.8, 9.04, 30.28], [4.73, 6.37, 30.18], [5.96, 8.16, 27.72], [3.36, 7.27, 27.85], [6.04, 5.47, 28.05], [0.93, 6.3, 27.95]], "relaxed_positions_A": [[5.9, 8.11, 6.7], [1.69, 8.11, 6.7], [3.79, 9.57, 6.91], [7.59, 9.23, 7.04], [1.48, 0.01, 7.26], [6.12, 0.01, 7.26], [1.92, 6.7, 8.67], [5.67, 6.7, 8.67], [1.8, 1.2, 8.86], [5.79, 1.2, 8.86], [3.79, 8.3, 8.72], [0.0, 5.51, 8.81], [0.0, 2.12, 8.79], [3.8, 0.72, 8.53], [0.0, 8.55, 8.85], [3.8, 5.18, 8.78], [1.58, 10.7, 10.36], [2.26, 2.7, 10.22], [5.34, 2.7, 10.22], [6.01, 10.7, 10.36], [7.59, 4.04, 10.52], [3.8, 9.26, 10.76], [7.59, 9.32, 10.75], [3.79, 4.1, 10.55], [6.01, 8.07, 11.03], [5.35, 5.36, 11.05], [2.24, 5.36, 11.05], [1.58, 8.07, 11.04], [5.69, 1.34, 12.57], [1.9, 1.34, 12.57], [5.69, 6.71, 12.57], [1.9, 6.71, 12.57], [7.59, 2.68, 12.57], [3.8, 10.74, 12.57], [3.8, 7.57, 12.57], [0.0, 5.85, 12.57], [3.8, 3.16, 12.57], [0.0, 10.26, 12.57], [5.35, 5.37, 14.13], [6.03, 8.05, 14.13], [1.56, 8.05, 14.13], [2.24, 5.37, 14.13], [3.8, 9.39, 14.47], [0.0, 4.03, 14.47], [3.8, 4.03, 14.47], [0.0, 9.39, 14.47], [2.24, 2.68, 14.81], [1.56, 10.74, 14.81], [6.03, 10.74, 14.81], [5.35, 2.68, 14.81], [1.9, 6.71, 16.36], [5.69, 6.71, 16.36], [1.9, 1.34, 16.36], [5.69, 1.34, 16.36], [3.8, 8.05, 16.36], [0.0, 5.37, 16.36], [0.0, 2.2, 16.36], [3.8, 0.48, 16.36], [0.0, 8.53, 16.36], [3.8, 4.89, 16.36], [1.56, 0.0, 17.92], [2.24, 2.68, 17.92], [5.35, 2.68, 17.92], [6.03, 0.0, 17.92], [0.0, 4.03, 18.26], [3.8, 9.39, 18.26], [0.0, 9.39, 18.26], [3.8, 4.03, 18.26], [6.03, 8.05, 18.6], [5.35, 5.37, 18.6], [2.24, 5.37, 18.6], [1.56, 8.05, 18.6], [5.66, 1.39, 20.13], [1.91, 1.37, 20.15], [5.72, 6.68, 20.16], [1.89, 6.68, 20.15], [7.58, 2.69, 20.17], [3.81, 10.7, 20.22], [3.81, 7.53, 20.14], [0.0, 5.83, 20.14], [3.79, 3.18, 20.17], [7.56, 10.31, 20.2], [5.31, 5.38, 21.7], [6.07, 8.11, 21.63], [1.57, 8.17, 21.51], [2.23, 5.42, 21.75], [3.81, 9.09, 21.98], [7.55, 4.14, 22.12], [3.77, 4.13, 22.13], [0.03, 9.33, 22.04], [2.16, 2.76, 22.35], [1.59, 0.03, 22.47], [6.05, 10.67, 22.69], [5.34, 2.7, 22.39], [1.91, 6.42, 24.38], [5.53, 6.35, 24.5], [1.8, 1.44, 23.8], [5.74, 1.43, 23.89], [3.7, 7.98, 23.99], [7.51, 5.52, 23.88], [7.56, 2.29, 23.94], [3.75, 1.01, 24.21], [0.38, 8.51, 23.97], [3.74, 4.88, 24.03], [1.34, 0.32, 25.54], [6.04, 0.26, 25.67], [3.67, 9.74, 25.58], [7.45, 9.54, 25.56], [5.77, 8.36, 25.86], [1.94, 7.71, 26.58], [2.22, 8.19, 39.42], [2.2, 0.16, 39.42], [7.27, 1.93, 39.22], [7.27, 9.98, 39.22], [0.95, 1.04, 37.07], [6.0, 0.15, 37.07], [0.96, 9.09, 37.11], [3.47, 9.99, 37.12], [2.21, 8.2, 34.81], [2.22, 0.14, 34.81], [7.27, 1.93, 34.81], [7.27, 9.98, 34.82], [0.95, 1.05, 32.51], [6.04, 0.15, 32.51], [0.94, 9.09, 32.51], [3.47, 10.0, 32.56], [2.2, 8.17, 30.27], [2.17, 0.17, 30.25], [7.31, 1.94, 30.2], [7.27, 10.01, 30.23], [1.23, 0.86, 27.49], [6.06, 0.4, 27.7], [1.0, 9.03, 28.1], [3.59, 10.06, 28.36], [4.75, 1.03, 39.42], [4.73, 3.73, 39.42], [2.21, 5.51, 39.22], [2.21, 2.83, 39.22], [3.48, 4.62, 37.07], [0.94, 3.73, 37.07], [3.49, 1.93, 37.11], [6.0, 2.84, 37.12], [4.74, 1.04, 34.81], [4.75, 3.72, 34.81], [2.21, 5.51, 34.81], [2.21, 2.83, 34.82], [3.46, 4.63, 32.51], [0.96, 3.71, 32.5], [3.49, 1.94, 32.53], [6.0, 2.84, 32.53], [4.81, 1.06, 30.26], [4.74, 3.76, 30.24], [2.2, 5.49, 30.19], [2.22, 2.84, 30.19], [3.45, 4.57, 27.83], [0.89, 3.71, 27.8], [3.56, 1.97, 28.11], [5.97, 2.94, 28.1], [7.29, 4.61, 39.42], [7.26, 7.31, 39.42], [4.74, 9.09, 39.22], [4.74, 6.41, 39.22], [6.02, 8.19, 37.07], [3.47, 7.31, 37.07], [6.02, 5.51, 37.11], [0.94, 6.41, 37.12], [7.27, 4.62, 34.81], [7.28, 7.3, 34.81], [4.74, 9.09, 34.81], [4.74, 6.41, 34.82], [6.0, 8.18, 32.52], [3.47, 7.3, 32.54], [6.01, 5.5, 32.52], [0.94, 6.4, 32.51], [7.29, 4.6, 30.24], [7.24, 7.31, 30.2], [4.79, 9.06, 30.34], [4.7, 6.4, 30.24], [5.95, 8.15, 27.76], [3.36, 7.28, 27.92], [6.02, 5.5, 28.08], [0.87, 6.33, 27.99]], "largest_force_eV_per_A": 0.058}, "notes_on_the_results": {"warnings": ["La₂Hf₂O₇'s bare levels, and so the dipole, are those of its partly filled plane, and may be far from a real surface's. So may the line-up, where the crystals hardly bond.", "The crystals have begun to react or mix, and the values include that. These atoms have lost at least half of their shortest bonds to their own crystal, and are bonded to the other: 1 O of La₂Hf₂O₇ (from Hf to Ti)."]}, "run_times": ["structure search with the learned potential PET-MAD and D3 (182 atoms): 384 s on 16 vCPUs (Intel Xeon).", "r²SCAN+rVV10 potentials and edges of a bulk crystal in our DFT code (22 atoms): 9 s on 16 vCPUs (AMD EPYC).", "HSE06 band edges of a bulk crystal in our DFT code (22 atoms): 20 s on 60 vCPUs (AMD EPYC).", "r²SCAN+rVV10 relaxation of a slab in our DFT code, 3 runs (72 to 182 atoms): 112 to 1,406 s each on 16 vCPUs (AMD EPYC, Intel Xeon).", "r²SCAN+rVV10 single point of a slab in our DFT code (182 atoms): 323 s on 60 vCPUs (AMD EPYC).", "r²SCAN+rVV10 single point of a slab in our DFT code, 2 runs (72 to 110 atoms): 145 to 258 s each on 16 vCPUs (AMD EPYC, Intel Xeon)."]}